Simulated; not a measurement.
{"formula": "K2La2IrO7", "space_group": "R-3c", "property": "orbital make-up of the electronic states", "method": {"name": "r²SCAN, with Löwdin's projections of the states", "program": "our DFT code", "known_error": "In our tests on 61 crystals, our DFT code and VASP agreed within 0.05 eV on a centre and 1 point on a share nine times in ten, but another choice of orbitals often changes a share by 10 to 60% of itself, and typically moves a centre by 0.1 eV, or by 0.3 for an early metal's d and 0.7 for a metal's p."}, "notes": ["Our DFT code projects the states on free atoms' orbitals, made orthogonal by Löwdin's method, and our own script averages over energy, so counts and shares are approximate.", "A shell's centre is the mean energy of the middle 80% of its filled states, over all its element's atoms, and its marks are the means around their 10% and 90% points. Its count includes its share of the bonds, so a formally empty shell has one too.", "What a shell has below the lowest energy that is counted, as in the 2s bands of N, O and F, is left out, so its count can be short.", "Energies are from the valence-band top, and states are counted down to −12 eV, or −17 for K 3p. A shell may have gaps between its marks, so its centre is a mean and needn't be a level. Weight in a distant band can pull a mark far out, and the centre too.", "The shares of the highest filled and the lowest empty state are means over any states that are degenerate with them. Those within 0.3 eV can differ, since a flatter band nearby can outweigh that state.", "The rest of the states lies in shells that aren't named, such as most elements' outer s, or in no orbital, as between the atoms. Most metals' empty p shells aren't projected on, so their neighbours' counts and shares take in part of that weight.", "The d shell of La is wide enough to take in part of the neighbours' states, so its weight in the filled states can be too high.", "The f shell of La is empty in the free atom, so its count is mixed in from other states, and its weight in the filled states depends much on the projection.", "These states are calculated without spin–orbit coupling, which would split Ir 5d.", "The remaining notes are on the crystal's structure and ground state.", "With spin–orbit coupling a gap in r²SCAN is usually too narrow, so it needn't be nearer the real one than the gap without.", "The magnetic orders were compared without spin–orbit coupling, which is strong on Ir, and can change which is lowest.", "r²SCAN can choose the wrong magnetic order, or give one to a crystal that really has none."], "caution": "The crystal's structure or ground state is in some doubt; see the notes after the results.", "values": {"filled_shells": {"K 3p": {"electrons_per_atom": 5.9, "centre_eV": -12.3, "lower_mark_eV": -12.6, "upper_mark_eV": -12.1}, "La 5d": {"electrons_per_atom": 1.2, "centre_eV": -2.33, "lower_mark_eV": -5.1, "upper_mark_eV": -0.8}, "La 4f": {"electrons_per_atom": 0.2, "centre_eV": -1.51, "lower_mark_eV": -3.8, "upper_mark_eV": -0.5}, "Ir 5d": {"electrons_per_atom": 6.0, "centre_eV": -4.89, "lower_mark_eV": -6.1, "upper_mark_eV": -0.2}, "O 2p": {"electrons_per_atom": 4.8, "centre_eV": -2.2, "lower_mark_eV": -5.2, "upper_mark_eV": -0.7}}, "shares_within_0.3_eV_of_the_valence_band_top_percent": {"O 2p": 60, "Ir 5d": 32, "La 5d": 3, "La 4f": 1, "the rest": 4}, "shares_within_0.3_eV_of_the_conduction_band_bottom_percent": {"Ir 5d": 49, "O 2p": 43, "La 5d": 4, "La 4f": 1, "the rest": 3}, "shares_of_the_highest_filled_state_percent": {"O 2p": 61, "Ir 5d": 33, "La 5d": 2, "La 4f": 1, "the rest": 3}, "shares_of_the_lowest_empty_state_percent": {"Ir 5d": 49, "O 2p": 40, "La 5d": 6, "La 4f": 1, "the rest": 4}}, "structure": {"cell": {"a": 5.718, "c": 38.526}, "sites": [["K", "12c", 0, 0, 0.087], ["La", "12c", 0, 0, 0.1915], ["Ir", "6b", 0, 0, 0], ["O", "6a", 0, 0, 0.25], ["O", "36f", 0.0159, 0.4417, 0.1941]], "relaxed_in": "r²SCAN", "starting_structure": "a guess, made by putting other elements into another crystal's structure, and relaxing or resizing it with learned potentials"}, "ground_state": {"method": "r²SCAN", "program": "our DFT code", "energy_above_hull_meV_per_atom": 0, "magnetic_order": "antiferromagnetic"}, "notes_on_the_results": {"notes": ["The highest energy at which K 3p holds most of the states is −12.04 eV, and the next band begins 5.70 eV above that.", "The remaining notes are on the crystal's structure and ground state.", "The ground state's band edges weren't searched for again with spin–orbit coupling, so its gap with that may be too wide.", "Without a U, the gap in r²SCAN of a compound with moments on an open d shell can be several times too narrow."]}, "run_times": {"this_property": ["Our DFT code, r²SCAN single point with density of states (48 atoms, 45 k-points, 300-point k-mesh for the density of states, spin-polarised): 7.1 min on 16 vCPUs (Intel Xeon)."]}}